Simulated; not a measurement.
{"formula": "NaRuF6", "space_group": "R-3", "property": "magnetic ordering temperature, exchange couplings and magnons", "method": {"name": "r²SCAN fit to collinear orders' energies, with a classical Monte Carlo", "program": "The DFT code and UppASD 6.0.2", "known_error": "On insulators in our tests, it came within a quarter of the measured ordering temperature for 8 of 17, and was mostly too high."}, "notes": ["These values belong to the calculated collinear order, which may well not be the real one, and another order would have others.", "The couplings are from the energies of collinear orders, with the relaxed crystal held. 18 runs were made, in cells of up to 32 atoms. The k-meshes have 24 to 49 points.", "The model leaves out anisotropy, which can hold a collinear order against a small gain.", "The Curie–Weiss temperature is much rougher than an ordering temperature, and can have the wrong sign where couplings compete.", "A coupling's neighbours are the number of such pairs that an atom of its first site has, on average.", "With the same couplings, quantum spins S would have mean-field and Curie–Weiss temperatures (S + 1)/S times as large as these classical ones.", "The remaining notes are on the crystal's structure and ground state.", "r²SCAN can choose the wrong magnetic order, or give one to a crystal that really has none."], "caution": "Some of these results are doubtful; see the notes after them.", "values": {"neel_temperature_K": null, "mean_field_temperature_K": null, "curie_weiss_temperature_K": -7.8, "model_keeps_the_order": false, "magnon_bandwidth_meV": null, "mean_spins_with_what_they_induce_μB": {"Ru": 3.0}, "chief_couplings": [{"pair": "Ru–Ru", "distance_Å": 5.23, "neighbours": 6, "spins": "67% opposed", "J_meV": -0.22}, {"pair": "Ru–Ru", "distance_Å": 5.77, "neighbours": 6, "spins": "67% opposed", "J_meV": -0.12}, {"pair": "Ru–Ru", "distance_Å": 7.79, "neighbours": 6, "spins": "parallel", "J_meV": 0.0}, {"pair": "Ru–Ru", "distance_Å": 9.06, "neighbours": 6, "spins": "67% opposed", "J_meV": 0.0}]}, "structure": {"cell": {"a": 5.233, "c": 14.731}, "sites": [["Na", "3a", 0, 0, 0], ["Ru", "3b", 0, 0, 0.5], ["F", "18f", -0.0119, 0.2843, 0.4264]], "relaxed_in": "r²SCAN", "starting_structure": "a guess, made by putting other elements into another crystal's structure, and relaxing or resizing it with learned potentials"}, "ground_state": {"method": "r²SCAN", "program": "dft", "energy_above_hull_meV_per_atom": 0, "magnetic_order": "antiferromagnetic"}, "notes_on_the_results": {"notes": ["They are fitted to E = −Σ J e·e over pairs of unit vectors, so a positive J favours parallel spins. There are 6 couplings, out to 9.4 Å, which take in those of longer bonds. Of the couplings, 2 are too small to tell from none, and taken as none. The fit misses the energies by 0.00 meV per spin, where those energies span 1.3 meV per spin.", "All of one atom's couplings add up to: Ru +0.67 meV. In such a sum each counts as positive where it favours this order. In the model, parallel spins lie 1.3 meV per spin above this order, with the structure held.", "Cooled in UppASD, the model ends in a spiral or canted state, 0.03 meV per spin below this order. That gain is 6.8% of the cooled state's energy. In that state the Ru–Ru pairs at 5.23 Å that are parallel in this order have a mean cosine of −0.90, and the Ru–Ru pairs at 5.23 Å that are opposed in this order have a mean cosine of −0.22.", "In a classical Monte Carlo (UppASD) the cooled state orders at 0.90 K, against 2.8 K in mean field. Since that state isn't the collinear order that was calculated, neither of its temperatures is given as a value. In one direction the order has next to no stiffness, so the Monte Carlo's figure depends much on the shape of the sample that was simulated, and isn't given as a value.", "The remaining notes are on the crystal's structure and ground state.", "Without a U, the gap in r²SCAN of a compound with moments on an open d shell can be several times too narrow.", "The ground state leaves out spin–orbit coupling, which is strong on Ru, and can change or remove the moments, and with them the order and any gap."]}, "run_times": {"this_property": ["r²SCAN single point, 16 runs (spin-polarised): from 5 s (16 atoms, 48 k-points) to 18 s (32 atoms, 24 k-points) on 16 vCPUs (Intel Xeon), summing to 2.7 min.", "r²SCAN single point, 2 runs (16 atoms, 49 k-points, spin-polarised): 8 to 9 s each on 4 vCPUs (Intel Xeon).", "UppASD, classical Heisenberg Monte Carlo temperature scan with the model's ground state (2 spins and 24 couplings per cell, supercells of some thousands of spins): 24 s on 16 vCPUs (AMD EPYC).", "Together these used 50 vCPU-minutes."]}}